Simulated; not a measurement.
{"series": "Reactions of Nb((CH3)3CN)(N(CH3)2)3 in the gas: addition at Nb–(CH3)3CN", "what_changes": "the other molecule", "about": "These values are gathered from the members' own records, and the series may have further members that aren't given here. A pair of members is compared in the methods that have both. The methods disagree on it if two put it in opposite orders, each by more than any stated margin, and it's otherwise too close to tell if one is within that margin. Signs are counted likewise. A percentage is null where the mean size is within the margin. Agreement between methods doesn't show that they're right.", "quantities": [{"quantity": "the reaction's enthalpy at 298 K, in kJ/mol", "methods_and_checks": ["Single points in def2-TZVPD in PySCF, on ωB97X-D3(BJ) structures (or in a few cases ωB97X-V's) that the learned potential OrbMol-v2 proposed, with harmonic thermal terms. Each is one reaction of free molecules in the gas, which was listed by rule, and the pair may react faster in another way. Against measurements on small molecules, ωB97M-V missed three of our five marks. Its reaction enthalpies are off by 7 kJ/mol on average (8%) in 27 cases with no transition metal, which passed, and by 20 (24%) in 14 with one, which missed. Its 16 rates of abstraction are off threefold on average, which passed. Its 12 other rates are off twentyfold, and their changes between like cases by 106%, which missed. The worst are its only two of transition metals: Ti(NMe2)4 with NH3 is ten million times too slow, for no known reason, and Fe(CO)4 with H2, which changes spin, 20,000 times too fast. Its 20 activation energies are off by 7 kJ/mol (42%), which missed. In that order CCSD(T), which lacks that Ti case, is off by 6%, 16%, elevenfold, eightfold and 21%. Four more cases have no calculated rate. Nearly all the rates are of silanes and germanes, and none is of Mo, W, Ru, Rh or Ir, nor of an exchange between centres, a silylation, an addition to an oxo or a transfer of O."], "members": [{"member": "Nb((CH3)3CN)(N(CH3)2)3 + BCl3 → Nb(BCl2NC(CH3)3)(N(CH3)2)3Cl", "note": "Its own record has doubts.", "ωB97M-V": -153.2, "PW6B95-D3(BJ)": -157.5, "PBE0-D3(BJ)": -145.3, "r²SCAN-D4": -151.6}, {"member": "Nb((CH3)3CN)(N(CH3)2)3 + BH3 → NbH(BH2NC(CH3)3)(N(CH3)2)3", "note": "Its own record has doubts.", "ωB97M-V": -117.9, "PW6B95-D3(BJ)": -120.3, "PBE0-D3(BJ)": -120.3, "r²SCAN-D4": -122.5}, {"member": "Nb((CH3)3CN)(N(CH3)2)3 + CH3OH → Nb((CH3)3CNH)(N(CH3)2)3(CH3O)", "note": "Its own record has doubts.", "ωB97M-V": -76.9, "PW6B95-D3(BJ)": -72.3, "PBE0-D3(BJ)": -70.8, "r²SCAN-D4": -86.2}, {"member": "Nb((CH3)3CN)(N(CH3)2)3 + H2 → NbH((CH3)3CNH)(N(CH3)2)3", "note": "Its own record has doubts.", "ωB97M-V": 28.8, "PW6B95-D3(BJ)": 35.5, "PBE0-D3(BJ)": 26.0, "r²SCAN-D4": 30.8}, {"member": "Nb((CH3)3CN)(N(CH3)2)3 + H2O → Nb((CH3)3CNH)(N(CH3)2)3(OH)", "note": "Its own record has doubts.", "ωB97M-V": -58.8, "PW6B95-D3(BJ)": -52.9, "PBE0-D3(BJ)": -53.9, "r²SCAN-D4": -71.2}, {"member": "Nb((CH3)3CN)(N(CH3)2)3 + HCl → Nb((CH3)3CNH)(N(CH3)2)3Cl", "note": "Its own record has doubts.", "ωB97M-V": -123.3, "PW6B95-D3(BJ)": -122.1, "PBE0-D3(BJ)": -123.8, "r²SCAN-D4": -131.6}, {"member": "Nb((CH3)3CN)(N(CH3)2)3 + HI → Nb((CH3)3CNH)(N(CH3)2)3I", "note": "Its own record has doubts.", "ωB97M-V": -124.6, "PW6B95-D3(BJ)": -125.8, "PBE0-D3(BJ)": -131.5, "r²SCAN-D4": -130.6}, {"member": "Nb((CH3)3CN)(N(CH3)2)3 + N2H4 → Nb((CH3)3CNH)(N(CH3)2)3(NH2NH)", "note": "Its own record has doubts.", "ωB97M-V": -37.0, "PW6B95-D3(BJ)": -34.4, "PBE0-D3(BJ)": -32.9, "r²SCAN-D4": -46.8}, {"member": "Nb((CH3)3CN)(N(CH3)2)3 + NH3 → Nb((CH3)3CNH)(N(CH3)2)3(NH2)", "note": "Its own record has doubts.", "ωB97M-V": -15.0, "PW6B95-D3(BJ)": -8.3, "PBE0-D3(BJ)": -11.3, "r²SCAN-D4": -21.6}, {"member": "Nb((CH3)3CN)(N(CH3)2)3 + Si2H6 → Nb(SiH3NC(CH3)3)(N(CH3)2)3(SiH3)", "note": "Its own record has doubts.", "ωB97M-V": -12.1, "PW6B95-D3(BJ)": -15.7, "PBE0-D3(BJ)": -3.9, "r²SCAN-D4": -2.1}, {"member": "Nb((CH3)3CN)(N(CH3)2)3 + SiH2Cl2 → Nb(SiH2ClNC(CH3)3)(N(CH3)2)3Cl", "note": "Its own record has doubts.", "ωB97M-V": -85.9, "PW6B95-D3(BJ)": -90.2, "PBE0-D3(BJ)": -85.6, "r²SCAN-D4": -86.2}, {"member": "Nb((CH3)3CN)(N(CH3)2)3 + SiH4 → Nb((CH3)3CNH)(N(CH3)2)3(SiH3)", "note": "Its own record has doubts.", "ωB97M-V": 31.8, "PW6B95-D3(BJ)": 31.3, "PBE0-D3(BJ)": 21.1, "r²SCAN-D4": 28.3}, {"member": "Nb((CH3)3CN)(N(CH3)2)3 + SiH4 → NbH(SiH3NC(CH3)3)(N(CH3)2)3", "note": "Its own record has doubts.", "ωB97M-V": -11.3, "PW6B95-D3(BJ)": -9.7, "PBE0-D3(BJ)": -7.8, "r²SCAN-D4": -4.7}], "agreement": {"margin": 4.0, "all methods": {"on_each_member's_sign": {"agree": 12, "disagree": 0, "too_close_to_tell": 1}, "on_each_pair's_order": {"agree": 71, "disagree": 1, "too_close_to_tell": 6}}, "PW6B95-D3(BJ) against ωB97M-V": {"on_each_member's_sign": {"agree": 13, "disagree": 0}, "on_each_pair's_order": {"agree": 72, "disagree": 0, "too_close_to_tell": 6}, "mean_difference": 1.0, "mean_absolute_difference_as_percent_of_the_mean_size": 5.2, "mean_absolute_difference_in_changes_between_members_as_percent_of_their_mean_size": 6.7}, "PBE0-D3(BJ) against ωB97M-V": {"on_each_member's_sign": {"agree": 12, "disagree": 0, "too_close_to_tell": 1}, "on_each_pair's_order": {"agree": 72, "disagree": 0, "too_close_to_tell": 6}, "mean_difference": 1.18, "mean_absolute_difference_as_percent_of_the_mean_size": 7.1, "mean_absolute_difference_in_changes_between_members_as_percent_of_their_mean_size": 9.1}, "r²SCAN-D4 against ωB97M-V": {"on_each_member's_sign": {"agree": 12, "disagree": 0, "too_close_to_tell": 1}, "on_each_pair's_order": {"agree": 72, "disagree": 0, "too_close_to_tell": 6}, "mean_difference": -3.12, "mean_absolute_difference_as_percent_of_the_mean_size": 9.2, "mean_absolute_difference_in_changes_between_members_as_percent_of_their_mean_size": 10.8}}}, {"quantity": "the enthalpy of the fastest path's highest saddle over the free reactants at 298 K, in kJ/mol", "methods_and_checks": ["Single points in def2-TZVPD in PySCF, on ωB97X-D3(BJ) structures (or in a few cases ωB97X-V's) that the learned potential OrbMol-v2 proposed, with harmonic thermal terms. Each is one reaction of free molecules in the gas, which was listed by rule, and the pair may react faster in another way. Against measurements on small molecules, ωB97M-V missed three of our five marks. Its reaction enthalpies are off by 7 kJ/mol on average (8%) in 27 cases with no transition metal, which passed, and by 20 (24%) in 14 with one, which missed. Its 16 rates of abstraction are off threefold on average, which passed. Its 12 other rates are off twentyfold, and their changes between like cases by 106%, which missed. The worst are its only two of transition metals: Ti(NMe2)4 with NH3 is ten million times too slow, for no known reason, and Fe(CO)4 with H2, which changes spin, 20,000 times too fast. Its 20 activation energies are off by 7 kJ/mol (42%), which missed. In that order CCSD(T), which lacks that Ti case, is off by 6%, 16%, elevenfold, eightfold and 21%. Four more cases have no calculated rate. Nearly all the rates are of silanes and germanes, and none is of Mo, W, Ru, Rh or Ir, nor of an exchange between centres, a silylation, an addition to an oxo or a transfer of O."], "members": [{"member": "Nb((CH3)3CN)(N(CH3)2)3 + BCl3 → Nb(BCl2NC(CH3)3)(N(CH3)2)3Cl", "note": "Its own record has doubts.", "ωB97M-V": -8.5, "PW6B95-D3(BJ)": -7.0, "PBE0-D3(BJ)": -5.5, "r²SCAN-D4": -5.3}, {"member": "Nb((CH3)3CN)(N(CH3)2)3 + BH3 → NbH(BH2NC(CH3)3)(N(CH3)2)3", "note": "Its own record has doubts.", "ωB97M-V": -88.2, "PW6B95-D3(BJ)": -92.7, "PBE0-D3(BJ)": -97.1, "r²SCAN-D4": -98.1}, {"member": "Nb((CH3)3CN)(N(CH3)2)3 + CH3OH → Nb((CH3)3CNH)(N(CH3)2)3(CH3O)", "note": "Its own record has doubts.", "ωB97M-V": 17.6, "PW6B95-D3(BJ)": 23.2, "PBE0-D3(BJ)": 14.1, "r²SCAN-D4": 0.9}, {"member": "Nb((CH3)3CN)(N(CH3)2)3 + H2 → NbH((CH3)3CNH)(N(CH3)2)3", "note": "Its own record has doubts.", "ωB97M-V": 132.3, "PW6B95-D3(BJ)": 131.8, "PBE0-D3(BJ)": 116.8, "r²SCAN-D4": 113.0}, {"member": "Nb((CH3)3CN)(N(CH3)2)3 + H2O → Nb((CH3)3CNH)(N(CH3)2)3(OH)", "note": "Its own record has doubts.", "ωB97M-V": 27.0, "PW6B95-D3(BJ)": 32.5, "PBE0-D3(BJ)": 23.6, "r²SCAN-D4": 9.8}, {"member": "Nb((CH3)3CN)(N(CH3)2)3 + HCl → Nb((CH3)3CNH)(N(CH3)2)3Cl", "note": "Its own record has doubts.", "ωB97M-V": -35.0, "PW6B95-D3(BJ)": -35.4, "PBE0-D3(BJ)": -49.3, "r²SCAN-D4": -56.5}, {"member": "Nb((CH3)3CN)(N(CH3)2)3 + N2H4 → Nb((CH3)3CNH)(N(CH3)2)3(NH2NH)", "note": "Its own record has doubts.", "ωB97M-V": 70.4, "PW6B95-D3(BJ)": 75.6, "PBE0-D3(BJ)": 63.2, "r²SCAN-D4": 52.8}, {"member": "Nb((CH3)3CN)(N(CH3)2)3 + NH3 → Nb((CH3)3CNH)(N(CH3)2)3(NH2)", "note": "Its own record has doubts.", "ωB97M-V": 73.7, "PW6B95-D3(BJ)": 79.0, "PBE0-D3(BJ)": 67.0, "r²SCAN-D4": 58.2}, {"member": "Nb((CH3)3CN)(N(CH3)2)3 + Si2H6 → Nb(SiH3NC(CH3)3)(N(CH3)2)3(SiH3)", "note": "Its own record has doubts.", "ωB97M-V": 82.0, "PW6B95-D3(BJ)": 67.3, "PBE0-D3(BJ)": 68.4, "r²SCAN-D4": 71.1}, {"member": "Nb((CH3)3CN)(N(CH3)2)3 + SiH2Cl2 → Nb(SiH2ClNC(CH3)3)(N(CH3)2)3Cl", "note": "Its own record has doubts.", "ωB97M-V": -10.4, "PW6B95-D3(BJ)": -20.9, "PBE0-D3(BJ)": -13.7, "r²SCAN-D4": -11.8}, {"member": "Nb((CH3)3CN)(N(CH3)2)3 + SiH4 → Nb((CH3)3CNH)(N(CH3)2)3(SiH3)", "note": "Its own record has doubts.", "ωB97M-V": 132.3, "PW6B95-D3(BJ)": 121.4, "PBE0-D3(BJ)": 104.9, "r²SCAN-D4": 104.5}, {"member": "Nb((CH3)3CN)(N(CH3)2)3 + SiH4 → NbH(SiH3NC(CH3)3)(N(CH3)2)3", "note": "Its own record has doubts.", "ωB97M-V": 57.8, "PW6B95-D3(BJ)": 48.7, "PBE0-D3(BJ)": 46.6, "r²SCAN-D4": 46.7}], "agreement": {"margin": 4.0, "all methods": {"on_each_member's_sign": {"agree": 11, "disagree": 0, "too_close_to_tell": 1}, "on_each_pair's_order": {"agree": 61, "disagree": 2, "too_close_to_tell": 3}}, "PW6B95-D3(BJ) against ωB97M-V": {"on_each_member's_sign": {"agree": 12, "disagree": 0}, "on_each_pair's_order": {"agree": 61, "disagree": 2, "too_close_to_tell": 3}, "mean_difference": -2.29, "mean_absolute_difference_as_percent_of_the_mean_size": 10.0, "mean_absolute_difference_in_changes_between_members_as_percent_of_their_mean_size": 11.0}, "PBE0-D3(BJ) against ωB97M-V": {"on_each_member's_sign": {"agree": 12, "disagree": 0}, "on_each_pair's_order": {"agree": 62, "disagree": 0, "too_close_to_tell": 4}, "mean_difference": -9.33, "mean_absolute_difference_as_percent_of_the_mean_size": 16.1, "mean_absolute_difference_in_changes_between_members_as_percent_of_their_mean_size": 11.3}, "r²SCAN-D4 against ωB97M-V": {"on_each_member's_sign": {"agree": 11, "disagree": 0, "too_close_to_tell": 1}, "on_each_pair's_order": {"agree": 63, "disagree": 0, "too_close_to_tell": 3}, "mean_difference": -13.8, "mean_absolute_difference_as_percent_of_the_mean_size": 23.4, "mean_absolute_difference_in_changes_between_members_as_percent_of_their_mean_size": 12.4}}}]}